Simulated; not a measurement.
{"material": "P-31m SrSb₂O₆(10-12) on Fd-3m Si(100)", "family": "junctions of semiconductors and insulators", "design": {"substrate": "Si", "film": "SrSb2O6", "fit": 1}, "method": "One abrupt interface between two stoichiometric slabs in vacuum, at 0 K, with the film strained to the substrate. Indices are on the axes of each space group's standard setting. Each crystal was relaxed beforehand in r²SCAN+rVV10 in VASP. The learned potential PET-MAD ranked its faces and endings, and with D3 chose the arrangement, and but for magnetic metals and some other magnets set the film's thinning and inner displacements and each slab's far face, which DFT holds as they are. r²SCAN+rVV10 in our DFT code (PAW, 480 eV, dipole correction) relaxed up to 6 Å on each side of the interface, and the same atoms of each slab alone, for up to three pairs of endings. The values are those of the pair with the highest work of separation less the cost of its two cuts, which is the potential's less what the bare slabs gain in DFT. Band edges are those of the unstrained bulk crystals in HSE06, plus any spin–orbit shift from r²SCAN in VASP, lined up by the atoms' potentials in each slab's middle, and followed to the interface along any field there.", "check_against_measurements": {"summary": "The valence offsets were compared with published measurements on 103 pairs, whatever face was measured, and the conduction offsets on 40, many of them derived from measured gaps. They were 0.91 and 0.93 eV off (root mean square). Half of the valence offsets were within 0.38 eV, but 19 missed by over 1 eV, and the worst by 3.9 eV. Sorted afterwards, those with a face that is said to be made neutral by a partly filled plane, or with a warning of a field, did no better than predicting no change, and those with a gap of over 6 eV were about 1.2 eV off. The work and the dipole are unchecked. About a fifth of the library was added after this comparison: most of its magnets, ordered alloys and semimetals, every crystal of over 24 atoms, and those with Pr, Nd or a noble gas.", "properties": {"valence offset": {"bar": "missed, with a mean error in a change of 0.92 eV, against a bar of 0.35 and 1.76 for predicting no change", "least_change_taken_as_resolved": "0.95 eV"}, "conduction offset": {"bar": "missed, with a mean error in a change of 0.70 eV, against a bar of 0.35 and 1.42 for predicting no change", "least_change_taken_as_resolved": "0.95 eV"}}}, "known_limit": "Our DFT code often warns that a k-mesh, which is shifted off Γ, lacks the crystal's symmetry. For 107 bulk crystals with that warning, the HSE06 gaps were within 0.1 eV of VASP's. Its effect on the slabs is untested.", "warnings": ["Nothing tests how far the two crystals would react in time, or whether this interface could be grown. Other faces, endings or oxygen contents can give very different values."], "caution": "Some of these results are doubtful; see the notes after them.", "substrate": {"formula": "Si", "space_group": "Fd-3m", "lattice_lengths_A": [5.431, 5.431, 5.431], "face": "(100)", "cells_in_the_ending": 1, "outer_planes_before_relaxing": "Si, Si at 1.4 Å, Si at 2.7 Å", "hse06_gap_eV": 1.12, "r2scan_rvv10_gap_without_spin_orbit_coupling_eV": 0.72, "spin_orbit_coupling_included": false, "bare_ionisation_energy_eV": 5.03, "bare_electron_affinity_eV": 3.92}, "film": {"formula": "SrSb2O6", "space_group": "P-31m", "lattice_lengths_A": [5.286, 5.286, 5.347], "face": "(10-12)", "cells_in_the_ending": 1, "outer_planes_before_relaxing": "SbO, O at 0.5 Å, SrO₂ at 1.0 Å, SbO at 1.6 Å", "on_the_relaxed_bare_face": "each element's outermost atom lies at a depth of 0.0 Å for O, 0.7 Å for Sb and 1.1 Å for Sr", "note": "The lattice lengths are the unstrained crystal's, and the bare levels the strained film's.", "hse06_gap_eV": 4.86, "r2scan_rvv10_gap_without_spin_orbit_coupling_eV": 3.7, "spin_orbit_coupling_included": true, "bare_ionisation_energy_eV": 8.75, "bare_electron_affinity_eV": 3.9}, "fit": "1 cell of SrSb₂O₆(10-12) on 4 of Si(100), with [1-210] along [001], in 59.0 Å² and 148 atoms; the film is strained by +2.7% and +2.4% in the plane and −2.3% along its normal", "values": {"valence_offset_eV": -3.93, "conduction_offset_eV": -0.19, "work_of_separation_J_per_m2": 2.34, "shortest_distance_across_A": 1.64, "interface_dipole_eV": -0.21, "alignment": "staggered (type II), with the lower conduction edge in SrSb₂O₆ and the higher valence edge in Si"}, "standard_errors": {}, "definitions": {"valence_offset_eV": "The film's valence edge less the substrate's.", "conduction_offset_eV": "The film's conduction edge less the substrate's.", "work_of_separation_J_per_m2": "The energy to part the interface into two relaxed slabs, with the film still strained.", "shortest_distance_across_A": "The shortest distance between an atom of the substrate and one of the film.", "interface_dipole_eV": "How far joining raises the film's levels against the substrate's, from where a common vacuum level puts them."}, "search": ["the learned potential PET-MAD, with D3's dispersion, relaxed 32 placings, and has a work of separation of 2.47 J/m² for this one", "Si ends, before relaxing and in one cell of its face, in Si, Si at 1.4 Å, Si at 2.7 Å", "SrSb₂O₆ ends, before relaxing and in one cell of its face, in SbO, O at 0.5 Å, SrO₂ at 1.0 Å, SbO at 1.6 Å", "the far face of Si, away from the interface, is capped with hydrogen, which the count of atoms includes"], "other_endings": [], "bonding": "shortest distance across 1.64 Å (O–Si, the film's atom first); contacts within 1.17 times their covalent radii and 0.7 Å of both atoms' shortest: O–Si 6.8 per nm² at 1.64–1.72 Å, Sb–Si 1.7 per nm² at 2.78 Å, Sr–Si 1.7 per nm² at 2.98 Å", "structure": {"cell_A": [[3.84, 3.84, 0.0], [-7.681, 7.681, 0.0], [0.0, 0.0, 56.0]], "symbols": "Si Si Si Si Si Si Si Si Si Si Si Si Si Si Si Si Si H H Si Si Si Si Si Si Si Si Si Si Si Si Si Si Si Si Si H H Si Si Si Si Si Si Si Si Si Si Si Si Si Si Si Si Si H H Si Si Si Si Si Si Si Si Si Si Si Si Si Si Si Si Si H H O Sb O O Sr O O Sb O O Sb O O Sr O O Sb O O Sb O O Sr O O Sb O O Sb O O Sr O O Sb O O Sb O O Sr O O Sb O O Sb O O Sr O O Sb O O Sb O O Sr O O Sb O O Sb O O Sr O O Sb O", "substrate_atoms": 76, "positions_from_the_learned_potential_A": [[-1.92, 6.06, 8.55], [-3.84, 5.74, 9.84], [0.0, 7.66, 11.2], [-1.92, 3.84, 12.55], [-1.92, 5.76, 13.91], [-3.84, 5.76, 15.27], [-3.84, 3.84, 16.62], [-1.92, 3.84, 17.98], [-1.92, 5.76, 19.34], [-3.84, 5.76, 20.7], [-3.84, 3.84, 22.06], [-1.92, 3.84, 23.41], [-1.92, 5.76, 24.77], [-3.82, 5.74, 26.17], [0.08, 7.59, 27.51], [-1.81, 3.84, 28.94], [-2.63, 5.84, 29.87], [-1.93, 7.53, 8.33], [-1.92, 5.5, 7.18], [-5.76, 6.06, 8.55], [-3.84, 9.58, 9.84], [-3.84, 7.66, 11.2], [-1.92, 7.68, 12.55], [-5.76, 5.76, 13.91], [-3.84, 9.6, 15.27], [-3.84, 7.68, 16.62], [-1.92, 7.68, 17.98], [-5.76, 5.76, 19.34], [-3.84, 9.6, 20.7], [-3.84, 7.68, 22.06], [-1.92, 7.68, 23.41], [-5.76, 5.76, 24.77], [-3.86, 9.64, 26.09], [-3.88, 7.75, 27.45], [-1.91, 7.74, 28.74], [-5.02, 5.69, 30.08], [-5.77, 7.53, 8.33], [-1.92, 9.34, 7.18], [1.92, 2.22, 8.55], [-0.0, 1.9, 9.84], [-3.84, 11.5, 11.2], [-5.76, 7.68, 12.55], [-5.76, 9.6, 13.91], [0.0, 1.92, 15.27], [0.0, 0.0, 16.62], [-5.76, 7.68, 17.98], [-5.76, 9.6, 19.34], [0.0, 1.92, 20.7], [-7.68, 7.68, 22.06], [-5.76, 7.68, 23.41], [-5.76, 9.6, 24.77], [0.0, 1.9, 26.17], [3.79, 3.8, 27.55], [-5.78, 7.61, 28.87], [1.53, 1.9, 30.01], [1.91, 3.69, 8.33], [-5.76, 9.34, 7.18], [-1.92, 2.22, 8.55], [-0.0, 5.74, 9.84], [0.0, 3.82, 11.2], [1.92, 3.84, 12.55], [1.92, 5.76, 13.91], [0.0, 5.76, 15.27], [0.0, 3.84, 16.62], [1.92, 3.84, 17.98], [-1.92, 1.92, 19.34], [0.0, 5.76, 20.7], [0.0, 3.84, 22.06], [1.92, 3.84, 23.41], [1.92, 5.76, 24.77], [0.01, 5.75, 26.08], [0.02, 3.88, 27.46], [1.86, 3.93, 28.92], [-0.48, 2.74, 30.78], [-1.93, 3.69, 8.33], [1.92, 5.5, 7.18], [0.76, 1.56, 48.82], [-0.67, 2.71, 48.13], [-2.38, 3.18, 48.68], [-3.33, 10.29, 48.03], [-3.61, 5.11, 47.7], [0.09, 4.31, 47.62], [-4.58, 7.63, 47.47], [-6.54, 8.12, 47.18], [-0.63, 1.39, 46.67], [-1.85, 8.22, 46.64], [-3.67, 9.13, 46.47], [-5.6, 9.57, 46.13], [-2.4, 5.58, 45.69], [1.2, 4.3, 45.55], [-6.8, 6.96, 45.55], [0.21, 6.85, 45.19], [-1.73, 7.3, 44.86], [-3.54, 8.13, 44.72], [-0.92, 3.58, 44.28], [-2.72, 4.44, 44.08], [-4.66, 4.92, 43.82], [2.37, 4.68, 43.43], [-5.6, 7.34, 43.34], [-2.05, 6.16, 43.24], [1.13, 2.05, 42.87], [-0.8, 2.54, 42.58], [-2.61, 3.42, 42.38], [-3.82, 10.32, 42.04], [2.06, 3.51, 41.83], [0.13, 4.01, 41.54], [-4.37, 7.58, 41.18], [-0.82, 6.4, 41.08], [-1.11, 1.38, 40.98], [-1.77, 8.79, 40.62], [-3.7, 9.28, 40.33], [2.18, 2.48, 40.12], [-2.87, 5.53, 39.78], [-4.68, 6.41, 39.58], [-6.61, 6.9, 39.29], [0.42, 6.64, 38.92], [0.13, 1.62, 38.82], [-4.01, 8.11, 38.73], [-0.82, 4.01, 38.36], [-2.75, 4.5, 38.07], [-4.56, 5.37, 37.87], [1.91, 4.59, 37.52], [0.11, 5.47, 37.32], [-1.83, 5.96, 37.03], [1.36, 1.85, 36.66], [-2.77, 8.35, 36.57], [-3.03, 3.31, 36.43], [-3.73, 10.76, 36.09], [2.01, 3.56, 35.84], [0.22, 4.43, 35.59], [-4.84, 7.54, 35.27], [-6.64, 8.39, 35.09], [-0.9, 1.12, 34.67], [-1.53, 8.68, 34.29], [-1.81, 3.57, 34.23], [1.67, 2.41, 34.22], [-2.79, 6.06, 33.98], [-4.7, 6.56, 33.55], [-6.48, 7.41, 33.33], [-0.01, 6.8, 32.76], [-1.87, 7.4, 32.8], [-3.77, 7.96, 32.48], [0.04, 3.97, 31.82], [2.85, 3.32, 32.35], [-5.2, 5.4, 31.77], [-1.52, 1.93, 31.82], [0.46, 5.75, 30.93], [-2.06, 5.97, 31.42]], "relaxed_positions_A": [[-1.92, 6.06, 8.55], [-3.84, 5.74, 9.84], [0.0, 7.66, 11.2], [-1.92, 3.84, 12.55], [-1.92, 5.76, 13.91], [-3.84, 5.76, 15.27], [-3.84, 3.84, 16.62], [-1.92, 3.84, 17.98], [-1.92, 5.76, 19.34], [-3.84, 5.76, 20.7], [-3.84, 3.84, 22.06], [-1.92, 3.84, 23.41], [-1.92, 5.76, 24.77], [-3.81, 5.75, 26.17], [0.09, 7.61, 27.51], [-1.79, 3.84, 28.95], [-2.56, 5.84, 29.96], [-1.93, 7.53, 8.33], [-1.92, 5.5, 7.18], [-5.76, 6.06, 8.55], [-3.84, 9.58, 9.84], [-3.84, 7.66, 11.2], [-1.92, 7.68, 12.55], [-5.76, 5.76, 13.91], [-3.84, 9.6, 15.27], [-3.84, 7.68, 16.62], [-1.92, 7.68, 17.98], [-5.76, 5.76, 19.34], [-3.84, 9.6, 20.7], [-3.84, 7.68, 22.06], [-1.92, 7.68, 23.41], [-5.76, 5.76, 24.77], [-3.86, 9.64, 26.11], [-3.84, 7.75, 27.47], [-1.88, 7.74, 28.8], [-4.96, 5.71, 30.12], [-5.77, 7.53, 8.33], [-1.92, 9.34, 7.18], [1.92, 2.22, 8.55], [-0.0, 1.9, 9.84], [-3.84, 11.5, 11.2], [-5.76, 7.68, 12.55], [-5.76, 9.6, 13.91], [0.0, 1.92, 15.27], [0.0, 0.0, 16.62], [-5.76, 7.68, 17.98], [-5.76, 9.6, 19.34], [0.0, 1.92, 20.7], [-7.68, 7.68, 22.06], [-5.76, 7.68, 23.41], [-5.76, 9.6, 24.77], [-0.0, 1.9, 26.15], [3.81, 3.82, 27.56], [-5.76, 7.6, 28.88], [1.71, 1.84, 30.12], [1.91, 3.69, 8.33], [-5.76, 9.34, 7.18], [-1.92, 2.22, 8.55], [-0.0, 5.74, 9.84], [0.0, 3.82, 11.2], [1.92, 3.84, 12.55], [1.92, 5.76, 13.91], [0.0, 5.76, 15.27], [0.0, 3.84, 16.62], [1.92, 3.84, 17.98], [-1.92, 1.92, 19.34], [0.0, 5.76, 20.7], [0.0, 3.84, 22.06], [1.92, 3.84, 23.41], [1.92, 5.76, 24.77], [0.0, 5.76, 26.09], [0.02, 3.86, 27.43], [1.85, 3.84, 28.87], [-0.31, 2.72, 30.82], [-1.93, 3.69, 8.33], [1.92, 5.5, 7.18], [0.83, 1.62, 48.8], [-0.6, 2.77, 48.11], [-2.31, 3.24, 48.65], [-3.26, 10.35, 48.0], [-3.54, 5.16, 47.68], [0.16, 4.37, 47.6], [-4.51, 7.69, 47.44], [-6.47, 8.18, 47.15], [-0.56, 1.45, 46.64], [-1.78, 8.28, 46.61], [-3.6, 9.19, 46.44], [-5.53, 9.63, 46.1], [-2.33, 5.64, 45.67], [1.26, 4.36, 45.52], [-6.73, 7.01, 45.52], [0.28, 6.91, 45.16], [-1.67, 7.36, 44.83], [-3.47, 8.18, 44.69], [-0.85, 3.64, 44.26], [-2.65, 4.5, 44.06], [-4.59, 4.98, 43.79], [2.44, 4.74, 43.41], [-5.53, 7.4, 43.31], [-1.98, 6.22, 43.21], [1.2, 2.11, 42.85], [-0.73, 2.6, 42.56], [-2.54, 3.48, 42.35], [-3.75, 10.38, 42.01], [2.13, 3.57, 41.81], [0.2, 4.06, 41.52], [-4.3, 7.64, 41.15], [-0.75, 6.46, 41.06], [-1.04, 1.43, 40.96], [-1.7, 8.85, 40.59], [-3.63, 9.34, 40.3], [2.25, 2.53, 40.1], [-2.8, 5.59, 39.75], [-4.61, 6.47, 39.55], [-6.54, 6.96, 39.26], [0.49, 6.7, 38.9], [0.19, 1.68, 38.8], [-3.94, 8.17, 38.7], [-0.75, 4.07, 38.33], [-2.69, 4.56, 38.04], [-4.49, 5.43, 37.84], [1.98, 4.65, 37.5], [0.18, 5.53, 37.3], [-1.76, 6.02, 37.01], [1.43, 1.91, 36.64], [-2.7, 8.41, 36.54], [-2.97, 3.38, 36.43], [-3.68, 10.83, 36.1], [2.07, 3.62, 35.81], [0.28, 4.48, 35.59], [-4.79, 7.59, 35.29], [-6.57, 8.43, 35.08], [-0.83, 1.17, 34.66], [-1.55, 8.77, 34.31], [-1.74, 3.68, 34.05], [1.73, 2.47, 34.22], [-2.74, 6.12, 34.08], [-4.63, 6.58, 33.57], [-6.4, 7.46, 33.34], [0.04, 6.9, 32.88], [-1.77, 7.39, 32.85], [-3.68, 7.95, 32.52], [0.18, 3.98, 31.78], [2.94, 3.36, 32.37], [-5.19, 5.45, 31.8], [-1.41, 1.92, 31.79], [0.72, 5.67, 30.63], [-2.06, 5.92, 31.53]], "largest_force_eV_per_A": 0.137}, "notes_on_the_results": {"warnings": ["Alone, the slab of Si has states deep in its gap, as a face that isn't fully reconstructed does. Its bare levels, the dipole and the work may therefore be far from a real surface's, and so may the line-up where the crystals hardly bond.", "The joined cell has rearranged, moving an atom of Si in Si by 1.9 Å, and another search could end elsewhere.", "The crystals have begun to react or mix, and the values include that. These atoms have lost at least half of their shortest bonds to their own crystal, and are bonded to the other: 1 Sb of SrSb₂O₆ (from O to Si) and 1 O of SrSb₂O₆ (from Sb to Si)."]}, "run_times": ["structure search with the learned potential PET-MAD and D3 (148 atoms): 398 s on 16 vCPUs (AMD EPYC).", "r²SCAN+rVV10 potentials and edges of a bulk crystal in our DFT code, 2 runs (2 to 9 atoms): 5 s each on 16 vCPUs (AMD EPYC, Intel Xeon).", "HSE06 band edges of a bulk crystal in our DFT code, 2 runs (2 to 9 atoms): 6 to 9 s each on 16 vCPUs (AMD EPYC, Intel Xeon).", "r²SCAN+rVV10 relaxation of a slab in our DFT code, 3 runs (72 to 148 atoms): 42 to 874 s each on 16 vCPUs (AMD EPYC).", "r²SCAN+rVV10 single point of a slab in our DFT code, 3 runs (72 to 148 atoms): 16 to 128 s each on 16 vCPUs (AMD EPYC, Intel Xeon)."]}